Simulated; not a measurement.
{"formula": "Sc2Zr3Sn4", "space_group": "P2_1/c", "property": "orbital make-up of the electronic states", "method": {"name": "r²SCAN, with Löwdin's projections of the states", "program": "our DFT code", "known_error": "In our tests on 61 crystals, our DFT code and VASP agreed within 0.05 eV on a centre and 1 point on a share nine times in ten, but another choice of orbitals often changes a share by 10 to 60% of itself, and typically moves a centre by 0.1 eV, or by 0.3 for an early metal's d and 0.7 for a metal's p."}, "notes": ["Our DFT code projects the states on free atoms' orbitals, made orthogonal by Löwdin's method, and our own script averages over energy, so counts and shares are approximate.", "A shell's centre is the mean energy of the middle 80% of its filled states, over all its element's atoms, and its marks are the means around their 10% and 90% points. Its count includes its share of the bonds, so a formally empty shell has one too.", "Energies are from the Fermi level, and states are counted down to −17 eV. A shell may have gaps between its marks, so its centre is a mean and needn't be a level. Weight in a distant band can pull a mark far out, and the centre too.", "Densities of states are of both spins, and are converged to about 5%, except beside narrow peaks and in dips. Those at the Fermi level are averaged over about 0.1 eV, so beside a steep edge they take in its tail.", "The rest of the states lies in shells that aren't named, such as most elements' outer s, or in no orbital, as between the atoms. Most metals' empty p shells aren't projected on, so their neighbours' counts and shares take in part of that weight.", "The d shell of Sc is wide enough to take in part of the neighbours' states, so its weight in the filled states and at the Fermi level can be too high.", "These states are calculated without spin–orbit coupling, which would split Sn 5p."], "values": {"filled_shells": {"Sc 3d": {"electrons_per_atom": 1.8, "centre_eV": -1.45, "lower_mark_eV": -4.8, "upper_mark_eV": -0.2}, "Zr 4d": {"electrons_per_atom": 3.2, "centre_eV": -1.67, "lower_mark_eV": -5.1, "upper_mark_eV": -0.3}, "Sn 5s": {"electrons_per_atom": 1.4, "centre_eV": -7.73, "lower_mark_eV": -9.1, "upper_mark_eV": -5.2}, "Sn 5p": {"electrons_per_atom": 3.1, "centre_eV": -2.52, "lower_mark_eV": -4.8, "upper_mark_eV": -1.0}}, "states_at_the_fermi_level_per_eV_per_atom": 0.63, "mean_states_per_eV_per_atom_in_ranges_from_the_fermi_level": {"−1.5 to 0 eV": 0.71, "−0.3 to 0 eV": 0.72, "0 to 0.3 eV": 0.7, "0 to 1.5 eV": 0.57}, "shares_at_the_fermi_level_percent": {"Zr 4d": 56, "Sc 3d": 31, "Sn 5p": 7, "the rest": 5}, "states_at_the_fermi_level_per_eV_per_atom_of_its_element": {"Sc 3d": 0.87, "Zr 4d": 1.06, "Sn 5s": 0.007, "Sn 5p": 0.099}}, "structure": {"cell": {"a": 7.766, "b": 7.772, "c": 7.486, "beta": 110.96}, "sites": [["Sc", "4e", 0.317, 0.1708, 0.4478], ["Zr", "2a", 0, 0, 0], ["Zr", "4e", 0.2469, 0.6801, 0.2573], ["Sn", "4e", 0.0284, 0.139, 0.6432], ["Sn", "4e", 0.4192, 0.5272, 0.6609]], "relaxed_in": "r²SCAN", "starting_structure": "a guess, made by putting other elements into a known structure and scaling its cell"}, "ground_state": {"method": "r²SCAN", "program": "our DFT code", "energy_above_hull_meV_per_atom": 36, "magnetic_order": "none"}, "notes_on_the_results": {"notes": ["Within 1.5 eV of the Fermi level the density of states, per eV and atom and averaged over about 0.1 eV, is highest (1.06) at the upper end of that range. Within 1.5 eV of the Fermi level it is lowest (0.23) at +0.80 eV."]}, "run_times": {"this_property": ["Our DFT code, r²SCAN single point with density of states (18 atoms, 5×5×5 k-mesh, 810-point k-mesh for the density of states): 65 s on 16 vCPUs (AMD EPYC)."]}}